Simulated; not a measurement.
{"formula": "Fr3TlAs2", "space_group": "Ibam", "property": "Bader charges", "method": {"name": "r²SCAN+rVV10, with Bader's analysis of the density", "program": "our DFT code", "known_error": "In our tests on over 100 crystals, our DFT code's and VASP's mean charges of an element differed by 0.01 e in the median, and by about 0.3 e at most, in perchlorates, where our DFT code's match a calculation with all the electrons."}, "notes": ["A Bader charge is not an oxidation state: in a salt it's usually smaller, and in an alloy it also counts how the atoms share the space.", "Our own script averages the atoms' charges, and gives any maximum of the density on a bond between two like atoms of a non-metal or metalloid to those atoms.", "The values leave out spin–orbit coupling.", "The remaining notes are on the crystal's structure and ground state.", "Nearly all the compounds of Fr from which the hull is built are copies of like elements' compounds, so a missing competing phase is likelier than usual."], "caution": "The crystal's structure or ground state is in some doubt; see the notes after the results.", "structure": {"cell": {"a": 8.56, "b": 15.99, "c": 7.443}, "sites": [["Fr", "4a", 0, 0, 0.25], ["Fr", "8j", 0.2157, 0.324, 0], ["Tl", "4b", 0.5, 0, 0.25], ["As", "8j", 0.1761, 0.5931, 0]], "relaxed_in": "r²SCAN+rVV10", "starting_structure": "a guess, made by putting other elements into another crystal's structure, with its cell estimated from like compounds, by learned potentials and a fit to DFT's volumes"}, "values": {"mean_charges_e": {"Fr": 0.68, "Tl": 0.26, "As": -1.15}, "mean_basin_volumes_Å3": {"Fr": 46.1, "Tl": 26.8, "As": 43.2}}, "ground_state": {"method": "r²SCAN+rVV10", "program": "our DFT code", "energy_above_hull_meV_per_atom": 21, "magnetic_order": "none"}, "notes_on_the_results": {"notes": ["The remaining notes are on the crystal's structure and ground state.", "In r²SCAN+rVV10, a gap as narrow as this crystal's is often half the real one, or less."]}, "run_times": {"this_property": ["Our DFT code, r²SCAN+rVV10 single point with Bader charges (12 atoms, 75 k-points): 80 s on 4 vCPUs (Intel Xeon)."]}}